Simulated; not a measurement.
{"material": "Pnma YScO₃(110) on R-3 MgPdF₆(01-12)", "family": "junctions of semiconductors and insulators", "design": {"substrate": "MgPdF6", "film": "YScO3", "fit": 1}, "method": "One abrupt interface between two stoichiometric slabs in vacuum, at 0 K, with the film strained to the substrate. Indices are on the axes of each space group's standard setting. Each crystal was relaxed beforehand in r²SCAN+rVV10 in VASP. The learned potential PET-MAD ranked its faces and endings, and with D3 chose the arrangement, and but for magnetic metals and some other magnets set the film's thinning and inner displacements and each slab's far face, which DFT holds as they are. r²SCAN+rVV10 in our DFT code (PAW, 480 eV, dipole correction) relaxed up to 6 Å on each side of the interface, and the same atoms of each slab alone, for up to three pairs of endings. The values are those of the pair with the highest work of separation less the cost of its two cuts, which is the potential's less what the bare slabs gain in DFT. Band edges are those of the unstrained bulk crystals in HSE06, plus any spin–orbit shift from r²SCAN in VASP, lined up by the atoms' potentials in each slab's middle, and followed to the interface along any field there.", "check_against_measurements": {"summary": "The valence offsets were compared with published measurements on 103 pairs, whatever face was measured, and the conduction offsets on 40, many of them derived from measured gaps. They were 0.91 and 0.93 eV off (root mean square). Half of the valence offsets were within 0.38 eV, but 19 missed by over 1 eV, and the worst by 3.9 eV. Sorted afterwards, those with a face that is said to be made neutral by a partly filled plane, or with a warning of a field, did no better than predicting no change, and those with a gap of over 6 eV were about 1.2 eV off. The work and the dipole are unchecked. About a fifth of the library was added after this comparison: most of its magnets, ordered alloys and semimetals, every crystal of over 24 atoms, and those with Pr, Nd or a noble gas.", "properties": {"valence offset": {"bar": "missed, with a mean error in a change of 0.92 eV, against a bar of 0.35 and 1.76 for predicting no change", "least_change_taken_as_resolved": "0.95 eV"}, "conduction offset": {"bar": "missed, with a mean error in a change of 0.70 eV, against a bar of 0.35 and 1.42 for predicting no change", "least_change_taken_as_resolved": "0.95 eV"}}}, "known_limit": "Our DFT code often warns that a k-mesh, which is shifted off Γ, lacks the crystal's symmetry. For 107 bulk crystals with that warning, the HSE06 gaps were within 0.1 eV of VASP's. Its effect on the slabs is untested.", "warnings": ["Nothing tests how far the two crystals would react in time, or whether this interface could be grown. Other faces, endings or oxygen contents can give very different values."], "caution": "Some of these results are doubtful; see the notes after them.", "substrate": {"formula": "MgPdF6", "space_group": "R-3", "lattice_lengths_A": [4.859, 4.859, 13.521], "face": "(01-12)", "cells_in_the_ending": 1, "outer_planes_before_relaxing": "F, F₂ at 1.2 Å, MgPd at 1.8 Å, F₂ at 2.3 Å (the cut goes through a plane of F₂, and leaves it partly filled, with F)", "on_the_relaxed_bare_face": "each element's outermost atom lies at a depth of 0.0 Å for F, 1.7 Å for Pd and 1.9 Å for Mg", "hse06_gap_eV": 4.24, "r2scan_rvv10_gap_without_spin_orbit_coupling_eV": 2.47, "spin_orbit_coupling_included": true, "bare_ionisation_energy_eV": 11.01, "bare_electron_affinity_eV": 6.77}, "film": {"formula": "YScO3", "space_group": "Pnma", "lattice_lengths_A": [5.715, 7.888, 5.417], "face": "(110)", "cells_in_the_ending": 1, "outer_planes_before_relaxing": "Y, O₂ at 0.5 Å, O at 0.9 Å, Sc₂ at 1.5 Å (the cut goes through a plane of YO₃, and leaves it partly filled, with O₂)", "on_the_relaxed_bare_face": "each element's outermost atom lies at a depth of 0.0 Å for Y, 0.1 Å for O and 1.2 Å for Sc", "note": "The lattice lengths are the unstrained crystal's, and the bare levels the strained film's.", "hse06_gap_eV": 6.3, "r2scan_rvv10_gap_without_spin_orbit_coupling_eV": 5.03, "spin_orbit_coupling_included": true, "bare_ionisation_energy_eV": 5.77, "bare_electron_affinity_eV": -0.53}, "fit": "1 cell of YScO₃(110) on 2 of MgPdF₆(01-12), with [001] along [01-1-1], in 51.6 Å² and 176 atoms; the film is strained by −0.2% and −2.0% in the plane and +0.9% along its normal", "values": {"valence_offset_eV": 2.46, "conduction_offset_eV": 4.53, "work_of_separation_J_per_m2": 1.59, "shortest_distance_across_A": 1.97, "interface_dipole_eV": -2.77, "alignment": "staggered (type II), with the lower conduction edge in MgPdF₆ and the higher valence edge in YScO₃"}, "standard_errors": {}, "definitions": {"valence_offset_eV": "The film's valence edge less the substrate's.", "conduction_offset_eV": "The film's conduction edge less the substrate's.", "work_of_separation_J_per_m2": "The energy to part the interface into two relaxed slabs, with the film still strained.", "shortest_distance_across_A": "The shortest distance between an atom of the substrate and one of the film.", "interface_dipole_eV": "How far joining raises the film's levels against the substrate's, from where a common vacuum level puts them."}, "search": ["the learned potential PET-MAD, with D3's dispersion, relaxed 64 placings of 2 pairs of endings, and has a work of separation of 1.96 J/m² for this one", "MgPdF₆ ends, before relaxing and in one cell of its face, in F, F₂ at 1.2 Å, MgPd at 1.8 Å, F₂ at 2.3 Å (the cut goes through a plane of F₂, and leaves it partly filled, with F)", "YScO₃ ends, before relaxing and in one cell of its face, in Y, O₂ at 0.5 Å, O at 0.9 Å, Sc₂ at 1.5 Å (the cut goes through a plane of YO₃, and leaves it partly filled, with O₂)"], "other_endings": ["in the same DFT with YScO₃ ending in O₂, YO at 0.7 Å, Sc₂ at 1.4 Å, YO at 2.1 Å (the cut goes through a plane of YO₃, and leaves it partly filled, with O₂), which ranks 0.17 J/m² behind: valence offset +2.05 eV, conduction offset +4.12 eV, dipole −1.44 eV and work of separation 1.53 J/m², with a bare ionisation energy of 7.52 eV for YScO₃ and O–Mg nearest across (its joined cell's furthest atom, of F, moved 2.05 Å; less sure, for a rearranged joined cell and the start of a reaction or of mixing)"], "bonding": "shortest distance across 1.97 Å (O–Pd, the film's atom first); contacts within 1.17 times their covalent radii and 0.7 Å of both atoms' shortest: O–Pd 1.9 per nm² at 1.97 Å, O–Mg 1.9 per nm² at 2.06 Å, Sc–F 3.9 per nm² at 2.11–2.17 Å, Y–F 7.8 per nm² at 2.27–2.54 Å", "structure": {"cell_A": [[0.0, 5.309, 0.0], [-9.718, 0.0, 0.0], [0.0, 0.0, 53.76]], "symbols": "F F F Mg Pd F F F F F F Mg Pd F F F F F F Mg Pd F F F F F F Mg Pd F F F F F F Mg Pd F F F F F F Mg Pd F F F F F F Mg Pd F F F F F F Mg Pd F F F F F F Mg Pd F F F F F F Mg Pd F F F F F F Mg Pd F F F F F F Mg Pd F F F Y O O O Sc Sc O Y O O O O Y O Sc Sc O Y O O O O Y O Sc Sc O Y O O O O Y O Sc Sc O Y O O O O Y O Sc Sc O Y O O O O Y O Sc Sc O Y O O O O Y O Sc Sc O Y O O O O Y O Sc Sc O O O Y", "substrate_atoms": 96, "positions_from_the_learned_potential_A": [[-0.69, 2.33, 6.68], [-3.31, 3.16, 7.87], [-3.98, 0.51, 7.86], [-2.51, 4.76, 8.62], [-4.85, 2.14, 8.4], [-0.84, 3.79, 8.92], [-1.54, 1.12, 8.91], [-4.14, 1.93, 10.22], [-3.23, 4.59, 10.38], [-0.9, 0.05, 11.52], [-1.62, 2.74, 11.54], [-4.85, 1.72, 12.06], [-2.44, 4.38, 12.12], [-3.25, 0.71, 12.64], [-3.99, 3.4, 12.65], [-1.69, 4.15, 13.86], [-0.74, 1.51, 13.92], [-3.3, 2.26, 15.13], [-4.04, 4.95, 15.15], [-2.43, 3.95, 15.68], [-4.86, 1.29, 15.68], [-0.82, 2.94, 16.21], [-1.56, 0.32, 16.23], [-4.12, 1.07, 17.43], [-3.17, 3.74, 17.5], [-0.87, 4.49, 18.7], [-1.61, 1.87, 18.72], [-4.86, 0.86, 19.25], [-2.43, 3.52, 19.25], [-3.25, 5.16, 19.79], [-3.99, 2.54, 19.8], [-1.69, 3.29, 21.01], [-0.74, 0.65, 21.07], [-3.3, 1.4, 22.28], [-4.04, 4.09, 22.29], [-2.41, 3.09, 22.77], [-4.87, 0.43, 22.83], [-0.8, 2.08, 23.38], [-1.56, 4.78, 23.4], [-4.21, 0.2, 24.61], [-3.04, 2.75, 24.59], [-0.87, 3.6, 25.83], [-1.56, 1.06, 26.39], [-4.97, 5.26, 26.44], [-2.51, 2.78, 26.45], [-3.18, 4.57, 26.6], [-4.08, 1.68, 26.92], [-0.7, 4.56, 28.07], [-5.55, 2.33, 6.68], [-8.17, 3.16, 7.87], [-8.84, 0.51, 7.86], [-7.37, 4.76, 8.62], [-9.71, 2.14, 8.4], [-5.69, 3.79, 8.92], [-6.39, 1.12, 8.91], [-9.0, 1.93, 10.22], [-8.09, 4.59, 10.38], [-5.76, 0.05, 11.52], [-6.48, 2.74, 11.54], [-9.71, 1.72, 12.06], [-7.3, 4.38, 12.12], [-8.11, 0.71, 12.64], [-8.84, 3.4, 12.65], [-6.55, 4.15, 13.86], [-5.59, 1.51, 13.92], [-8.16, 2.26, 15.13], [-8.9, 4.95, 15.15], [-7.29, 3.95, 15.68], [-9.72, 1.29, 15.68], [-5.68, 2.94, 16.21], [-6.42, 0.32, 16.23], [-8.98, 1.07, 17.43], [-8.02, 3.74, 17.5], [-5.73, 4.49, 18.7], [-6.47, 1.87, 18.72], [-9.72, 0.86, 19.25], [-7.29, 3.52, 19.25], [-8.11, 5.16, 19.79], [-8.84, 2.54, 19.8], [-6.55, 3.29, 21.01], [-5.59, 0.65, 21.07], [-8.16, 1.4, 22.28], [-8.9, 4.09, 22.29], [-7.28, 3.09, 22.81], [-0.0, 0.43, 22.82], [-5.71, 2.06, 23.4], [-6.42, 4.76, 23.4], [-8.99, 0.24, 24.61], [-8.01, 2.92, 24.8], [-5.69, 3.54, 25.96], [-6.57, 0.9, 25.94], [-9.58, 5.21, 26.4], [-7.25, 2.58, 26.51], [-7.97, 4.25, 27.15], [-8.78, 1.6, 27.09], [-6.49, 2.23, 28.31], [-1.74, 3.4, 47.08], [-9.47, 2.51, 46.95], [-1.53, 0.17, 46.9], [-3.86, 4.04, 46.55], [-3.32, 0.54, 45.88], [-8.06, 3.27, 45.83], [-2.14, 2.3, 45.28], [-0.28, 0.91, 45.16], [-4.97, 1.34, 45.07], [-6.62, 4.17, 44.72], [-7.94, 1.7, 44.7], [-9.48, 4.09, 44.62], [-4.55, 3.37, 44.52], [-2.59, 5.02, 44.21], [-1.53, 3.36, 43.55], [-6.39, 0.65, 43.75], [-0.45, 1.73, 43.04], [-8.14, 3.24, 42.77], [-3.3, 2.69, 42.71], [-4.94, 5.0, 42.53], [-6.16, 2.29, 42.42], [-7.81, 0.02, 42.22], [-2.94, 0.59, 42.14], [-0.97, 4.38, 41.88], [-9.59, 0.71, 41.32], [-4.73, 3.36, 41.32], [-8.5, 2.36, 40.74], [-6.55, 0.82, 40.46], [-1.65, 1.39, 40.41], [-3.28, 4.36, 40.2], [-4.52, 1.7, 40.1], [-6.13, 4.04, 39.89], [-1.25, 3.48, 39.84], [-8.99, 5.02, 39.57], [-7.92, 3.36, 38.99], [-3.06, 0.71, 38.99], [-6.84, 1.7, 38.4], [-4.87, 3.24, 38.13], [-9.7, 2.68, 38.09], [-1.6, 5.02, 37.87], [-2.84, 2.36, 37.77], [-4.47, 0.03, 37.56], [-9.28, 0.6, 37.51], [-7.34, 4.36, 37.24], [-6.24, 0.71, 36.65], [-1.39, 3.36, 36.65], [-5.16, 2.36, 36.07], [-3.21, 0.82, 35.79], [-8.02, 1.39, 35.75], [-9.65, 4.36, 35.53], [-1.17, 1.7, 35.43], [-2.79, 4.04, 35.22], [-7.62, 3.48, 35.17], [-5.64, 5.02, 34.91], [-4.57, 3.36, 34.32], [-9.43, 0.71, 34.32], [-3.5, 1.7, 33.75], [-1.52, 3.24, 33.43], [-6.33, 2.66, 33.46], [-7.97, 4.94, 33.28], [-9.21, 2.35, 33.14], [-1.16, 0.05, 32.96], [-6.0, 0.58, 32.81], [-4.02, 4.37, 32.58], [-2.92, 0.71, 32.03], [-7.7, 3.31, 31.91], [-1.92, 2.38, 31.4], [-9.55, 0.76, 31.22], [-4.66, 1.42, 30.91], [-6.2, 4.36, 30.93], [-7.45, 1.47, 31.07], [-9.15, 4.01, 30.73], [-4.19, 3.55, 30.43], [-2.35, 4.86, 30.38], [-0.95, 3.28, 29.71], [-6.13, 0.66, 29.7], [-0.51, 1.45, 29.32], [-2.61, 2.83, 28.46], [-4.74, 5.05, 28.61], [-2.51, 0.56, 28.5]], "relaxed_positions_A": [[-0.69, 2.33, 6.68], [-3.31, 3.16, 7.87], [-3.98, 0.51, 7.86], [-2.51, 4.76, 8.62], [-4.85, 2.14, 8.4], [-0.84, 3.79, 8.92], [-1.54, 1.12, 8.91], [-4.14, 1.93, 10.22], [-3.23, 4.59, 10.38], [-0.9, 0.05, 11.52], [-1.62, 2.74, 11.54], [-4.85, 1.72, 12.06], [-2.44, 4.38, 12.12], [-3.25, 0.71, 12.64], [-3.99, 3.4, 12.65], [-1.69, 4.15, 13.86], [-0.74, 1.51, 13.92], [-3.3, 2.26, 15.13], [-4.04, 4.95, 15.15], [-2.43, 3.95, 15.68], [-4.86, 1.29, 15.68], [-0.82, 2.94, 16.21], [-1.56, 0.32, 16.23], [-4.12, 1.07, 17.43], [-3.17, 3.74, 17.5], [-0.87, 4.49, 18.7], [-1.61, 1.87, 18.72], [-4.86, 0.86, 19.25], [-2.43, 3.52, 19.25], [-3.25, 5.16, 19.79], [-3.99, 2.54, 19.8], [-1.69, 3.29, 21.01], [-0.74, 0.65, 21.07], [-3.3, 1.4, 22.28], [-4.04, 4.09, 22.29], [-2.42, 3.09, 22.8], [-4.86, 0.43, 22.83], [-0.78, 2.08, 23.36], [-1.55, 4.79, 23.38], [-4.21, 0.19, 24.6], [-3.03, 2.74, 24.56], [-0.89, 3.61, 25.82], [-1.58, 1.07, 26.38], [-5.0, 5.24, 26.54], [-2.52, 2.78, 26.45], [-3.19, 4.55, 26.58], [-4.08, 1.7, 26.89], [-0.72, 4.57, 28.06], [-5.55, 2.33, 6.68], [-8.17, 3.16, 7.87], [-8.84, 0.51, 7.86], [-7.37, 4.76, 8.62], [-9.71, 2.14, 8.4], [-5.69, 3.79, 8.92], [-6.39, 1.12, 8.91], [-9.0, 1.93, 10.22], [-8.09, 4.59, 10.38], [-5.76, 0.05, 11.52], [-6.48, 2.74, 11.54], [-9.71, 1.72, 12.06], [-7.3, 4.38, 12.12], [-8.11, 0.71, 12.64], [-8.84, 3.4, 12.65], [-6.55, 4.15, 13.86], [-5.59, 1.51, 13.92], [-8.16, 2.26, 15.13], [-8.9, 4.95, 15.15], [-7.29, 3.95, 15.68], [-9.72, 1.29, 15.68], [-5.68, 2.94, 16.21], [-6.42, 0.32, 16.23], [-8.98, 1.07, 17.43], [-8.02, 3.74, 17.5], [-5.73, 4.49, 18.7], [-6.47, 1.87, 18.72], [-9.72, 0.86, 19.25], [-7.29, 3.52, 19.25], [-8.11, 5.16, 19.79], [-8.84, 2.54, 19.8], [-6.55, 3.29, 21.01], [-5.59, 0.65, 21.07], [-8.16, 1.4, 22.28], [-8.9, 4.09, 22.29], [-7.29, 3.08, 22.85], [0.0, 0.43, 22.82], [-5.69, 2.06, 23.38], [-6.42, 4.77, 23.38], [-9.0, 0.24, 24.6], [-8.0, 2.91, 24.75], [-5.69, 3.55, 25.92], [-6.56, 0.9, 25.89], [-9.59, 5.21, 26.43], [-7.25, 2.57, 26.49], [-7.97, 4.25, 27.11], [-8.8, 1.61, 27.09], [-6.51, 2.21, 28.26], [-1.72, 3.42, 47.09], [-9.45, 2.53, 46.97], [-1.51, 0.19, 46.91], [-3.84, 4.06, 46.56], [-3.3, 0.56, 45.89], [-8.04, 3.29, 45.85], [-2.12, 2.32, 45.29], [-0.26, 0.93, 45.17], [-4.96, 1.35, 45.09], [-6.6, 4.19, 44.73], [-7.92, 1.72, 44.71], [-9.46, 4.11, 44.64], [-4.53, 3.39, 44.53], [-2.57, 5.04, 44.22], [-1.51, 3.38, 43.57], [-6.37, 0.67, 43.76], [-0.43, 1.75, 43.05], [-8.12, 3.26, 42.78], [-3.28, 2.7, 42.72], [-4.92, 5.02, 42.54], [-6.14, 2.31, 42.43], [-7.79, 0.04, 42.23], [-2.92, 0.61, 42.16], [-0.95, 4.4, 41.9], [-9.57, 0.73, 41.33], [-4.71, 3.38, 41.33], [-8.48, 2.38, 40.75], [-6.53, 0.84, 40.47], [-1.63, 1.41, 40.43], [-3.26, 4.38, 40.21], [-4.5, 1.72, 40.11], [-6.11, 4.06, 39.9], [-1.23, 3.5, 39.85], [-8.97, 5.04, 39.59], [-7.9, 3.38, 39.0], [-3.04, 0.73, 39.0], [-6.82, 1.72, 38.41], [-4.85, 3.26, 38.14], [-9.68, 2.7, 38.1], [-1.58, 5.04, 37.88], [-2.82, 2.38, 37.79], [-4.45, 0.05, 37.57], [-9.26, 0.61, 37.52], [-7.32, 4.38, 37.25], [-6.22, 0.73, 36.66], [-1.37, 3.38, 36.66], [-5.14, 2.38, 36.08], [-3.19, 0.84, 35.81], [-8.0, 1.41, 35.76], [-9.63, 4.38, 35.55], [-1.15, 1.72, 35.44], [-2.77, 4.06, 35.23], [-7.6, 3.5, 35.18], [-5.62, 5.04, 34.92], [-4.55, 3.38, 34.33], [-9.41, 0.73, 34.33], [-3.48, 1.72, 33.73], [-1.5, 3.26, 33.48], [-6.31, 2.69, 33.44], [-7.96, 4.97, 33.25], [-9.2, 2.37, 33.11], [-1.13, 0.06, 32.94], [-5.96, 0.6, 32.85], [-3.99, 4.39, 32.58], [-2.88, 0.73, 32.05], [-7.68, 3.34, 31.92], [-1.89, 2.4, 31.39], [-9.49, 0.78, 31.24], [-4.59, 1.42, 30.87], [-6.16, 4.39, 30.94], [-7.41, 1.51, 31.05], [-9.09, 4.04, 30.66], [-4.16, 3.57, 30.49], [-2.32, 4.86, 30.37], [-0.93, 3.3, 29.73], [-6.11, 0.67, 29.73], [-0.48, 1.45, 29.31], [-2.57, 2.84, 28.42], [-4.74, 5.06, 28.57], [-2.5, 0.58, 28.54]], "largest_force_eV_per_A": 0.044}, "notes_on_the_results": {"warnings": ["MgPdF₆'s bare levels, and so the dipole, are those of its partly filled plane, and may be far from a real surface's. So may the line-up, where the crystals hardly bond.", "YScO₃'s bare levels, and so the dipole, are those of its partly filled plane, and may be far from a real surface's. So may the line-up, where the crystals hardly bond.", "The joined cell has rearranged, moving an atom of F in MgPdF₆ by 2.4 Å, and another search could end elsewhere.", "The crystals have begun to react or mix, and the values include that. These atoms have lost at least half of their shortest bonds to their own crystal, and are bonded to the other: 1 F of MgPdF₆ (from Pd to Sc)."]}, "run_times": ["structure search with the learned potential PET-MAD and D3 (176 atoms): 752 s on 16 vCPUs (AMD EPYC).", "r²SCAN+rVV10 potentials and edges of a bulk crystal in our DFT code, 2 runs (8 to 20 atoms): 13 to 14 s each on 16 vCPUs (AMD EPYC, Intel Xeon).", "HSE06 band edges of a bulk crystal in our DFT code (8 atoms): 21 s on 16 vCPUs (Intel Xeon).", "HSE06 band edges of a bulk crystal in our DFT code (20 atoms): 14 s on 60 vCPUs (AMD EPYC).", "r²SCAN+rVV10 relaxation of a slab in our DFT code, 5 runs (80 to 176 atoms): 59 to 1,005 s each on 16 vCPUs (AMD EPYC, Intel Xeon).", "r²SCAN+rVV10 single point of a slab in our DFT code, 5 runs (80 to 176 atoms): 36 to 168 s each on 16 vCPUs (AMD EPYC)."]}